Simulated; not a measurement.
{"formula": "Ba3GdScS6", "space_group": "R-3c", "property": "effective masses", "method": {"name": "r²SCAN+rVV10 without spin–orbit coupling or phonons, as the bare bands' conductivity masses, averaged over each edge's carriers at 300 K", "program": "The DFT code and BoltzTraP2 26.3.1", "known_error": "We have no test on magnets, whose masses depend strongly on the functional."}, "notes": ["A carrier's mass is the harmonic mean over directions.", "The distance to the next band is the least at one k-point, among the states within 0.1 eV of the edge.", "A density-of-states mass is that of one band with both spins which would hold as many carriers.", "Spin–orbit coupling on its heavy atoms can change the masses markedly.", "The moments are held in their order, which a real crystal may have lost at 300 K. Another order, even of nearly the same energy, can halve or double a heavy mass.", "Coordinates of k are in the reciprocal axes of the conventional cell.", "The remaining notes are on the crystal's structure and ground state.", "The gap in r²SCAN+rVV10 is typically 20 to 30% too narrow, by our tests.", "r²SCAN+rVV10 can choose the wrong magnetic order, or give one to a crystal that really has none."], "caution": "The crystal's structure or ground state is in some doubt; see the notes after the results.", "values": {"electron_mass_mₑ": 1.0, "electron_masses_by_direction_mₑ": {"in the ab plane": 8.6, "along c": 0.38}, "electron_density_of_states_mass_mₑ": 3.4, "effective_density_of_conduction_states_at_300_K_per_cm3": 1.6e+20, "conduction_bottom_at": "near k = (0.34, 0.34, 0)", "distance_to_the_next_conduction_band_of_its_spin_eV": 0.34, "distance_to_the_conduction_bottom_of_the_other_spin_eV": 0.2, "hole_mass_mₑ": 2.4, "hole_masses_by_direction_mₑ": {"in the ab plane": 2.9, "along c": 1.8}, "hole_density_of_states_mass_mₑ": 2.2, "effective_density_of_valence_states_at_300_K_per_cm3": 8e+19, "valence_top_at": "Γ", "distance_to_the_next_valence_band_of_its_spin_eV": 0.0, "distance_to_the_valence_top_of_the_other_spin_eV": 0.06}, "structure": {"cell": {"a": 12.077, "c": 13.845}, "sites": [["Ba", "18e", 0.3763, 0, 0.25], ["Gd", "6a", 0, 0, 0.25], ["Sc", "6b", 0, 0, 0], ["S", "36f", 0.0241, 0.1803, 0.3856]], "relaxed_in": "r²SCAN+rVV10", "starting_structure": "a guess, made by putting other elements into another crystal's structure, and relaxing or resizing it with learned potentials"}, "ground_state": {"method": "r²SCAN+rVV10", "program": "dft", "energy_above_hull_meV_per_atom": 0, "magnetic_order": "ferromagnetic", "kind_of_order_is_decided_in_this_method": false}, "notes_on_the_results": {"notes": ["The remaining notes are on the crystal's structure and ground state.", "The magnetic order is undecided, since the lowest states are too close to rank with confidence.", "The gap depends on the order: in r²SCAN+rVV10 and on the same k-points, another state, with opposed spins and no net moment, has a gap that is 0.12 eV wider."]}, "run_times": {"this_property": ["r²SCAN+rVV10 single point with band energies, 6 runs (22 atoms, 80 k-points, spin-polarised): from 30 s (bands at 16 k-points) to 3.9 min (bands at 320 k-points) on 16 vCPUs (Intel Xeon), summing to 15 min.", "BoltzTraP2, band interpolation and Boltzmann transport (22 atoms, 17 bands, 478 irreducible k-points): 16 s on 4 vCPUs (AMD EPYC).", "Together these used 3.9 vCPU-hours."]}}